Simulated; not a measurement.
{"material": "P-6m2 MoC(10-10) on R-3m Ge₄As₂Te₇(0001)", "family": "metals on semiconductors and insulators", "design": {"substrate": "Ge4As2Te7", "film": "MoC", "fit": 1}, "method": "One abrupt interface between two stoichiometric slabs in vacuum, at 0 K, with the film strained to the substrate. Indices are on the axes of each space group's standard setting. Each crystal was relaxed beforehand in r²SCAN+rVV10 in VASP. The learned potential PET-MAD ranked its faces and endings, and with D3 chose the arrangement, and but for magnetic metals and some other magnets set the film's thinning and inner displacements and each slab's far face, which DFT holds as they are. r²SCAN+rVV10 in our DFT code (PAW, 480 eV, dipole correction) relaxed up to 6 Å on each side of the interface, and the same atoms of each slab alone, for up to three pairs of endings. The values are those of the pair with the highest work of separation less the cost of its two cuts, which is the potential's less what the bare slabs gain in DFT. Band edges are those of the unstrained bulk crystals in HSE06, plus any spin–orbit shift, lined up by the atoms' potentials in each slab's middle, and followed to the interface along any field there. The spin–orbit shifts of Ge₄As₂Te₇ are HSE06's own, on that build. They're how far the whole zone's edges move, against the mean potential, when the coupling is turned on.", "check_against_measurements": {"summary": "The barriers were compared with published measurements on 249 pairs, whatever face was measured and with a pair's two barriers related by its measured gap, and were 0.45 eV off for electrons and 0.53 for holes (root mean square), with the largest misses on wide gaps. Their differences between two substrates under one metal beat predicting none, though for electrons only narrowly without the gaps of over 5 eV, but those between two metals on one substrate didn't: they were 0.44 eV off against 0.38, though 70% of those measured at 0.2 eV or more had the right sign. The works were compared with those of 62 pairs, mostly from liquid drops on ceramics or glass and then raised by 28% (the median by which the solid metals' calculated surface energies exceed their liquids' measured surface tensions), and were 0.76 J/m² too high on average, most of all on nitrides, SiC and diamond, and their differences were worse than predicting none (1.04 against 0.54 J/m²). The dipole is unchecked. Where two metals' barriers were calculated to differ by 0.65 eV or more, the measured difference was typically a third of that, so a ranking of metals is the calculation's, and may not hold in real contacts. The 25 electron barriers that were calculated at 0.6 eV or less, with 1.5 eV or more for holes, were 0.5 eV too low on average. About a fifth of the library was added after this comparison: most of its magnets, ordered alloys and semimetals, every crystal of over 24 atoms, and those with Pr, Nd or a noble gas. Eleven electron barriers with those metals, seven of them Cr's, were then 0.77 eV off, or 0.43 without Cr on BN, which was 2.2 eV too low. Three more were stopped unfinished.", "properties": {"electron barrier": {"bar": "missed, with an error in a change of substrate of 0.63 eV, against a bar of 0.40 and 1.31 for predicting no change", "least_change_taken_as_resolved": "0.65 eV"}, "hole barrier": {"bar": "missed, with an error in a change of substrate of 0.80 eV, against a bar of 0.40 and 1.71 for predicting no change", "least_change_taken_as_resolved": "0.8 eV"}}, "failed": {"a barrier's change between two metals on one substrate": "an error of 0.44 eV, against a bar of 0.40 and 0.38 for predicting no change", "work of separation": "an error in a change of 1.04 J/m², against a bar of 0.45 and 0.54 for predicting no change"}}, "known_limit": "Against measurements of liquid metals on crystals with a gap, this method's works of separation did worse than predicting no change. They are those of ideal, clean faces, and can be many times the measured ones, above all on diamond, SiC and nitrides. Our DFT code often warns that a k-mesh, which is shifted off Γ, lacks the crystal's symmetry. For 107 bulk crystals with that warning, the HSE06 gaps were within 0.1 eV of VASP's. Its effect on the slabs is untested.", "warnings": ["Nothing tests how far the two crystals would react in time, or whether this interface could be grown. Other faces, endings or oxygen contents can give very different values."], "caution": "Some of these results are doubtful; see the notes after them.", "substrate": {"formula": "Ge4As2Te7", "space_group": "R-3m", "lattice_lengths_A": [4.142, 4.142, 70.963], "face": "(0001)", "cells_in_the_ending": 1, "outer_planes_before_relaxing": "Te, As at 1.5 Å", "on_the_relaxed_bare_face": "each element's outermost atom lies at a depth of 0.0 Å for Te, 1.5 Å for As and 5.1 Å for Ge", "hse06_gap_eV": 0.12, "r2scan_rvv10_gap_without_spin_orbit_coupling_eV": 0.11, "spin_orbit_coupling_included": true, "bare_ionisation_energy_eV": 4.51, "bare_electron_affinity_eV": 4.38}, "film": {"formula": "MoC", "space_group": "P-6m2", "lattice_lengths_A": [2.909, 2.909, 2.82], "face": "(10-10)", "cells_in_the_ending": 1, "outer_planes_before_relaxing": "C, Mo at 0.8 Å, C at 2.5 Å", "on_the_relaxed_bare_face": "each element's outermost atom lies at a depth of 0.0 Å for C and 0.6 Å for Mo", "note": "The lattice lengths are the unstrained crystal's, and the bare levels the strained film's.", "bare_work_function_eV": 5.39}, "fit": "9 cells of MoC(10-10) on 5 of Ge₄As₂Te₇(0001), with [1-213] along [1-210], in 74.3 Å² and 155 atoms; the film is strained by +2.8% and −2.1% in the plane and −0.3% along its normal", "values": {"electron_barrier_eV": 0.15, "hole_barrier_eV": -0.02, "work_of_separation_J_per_m2": 0.72, "shortest_distance_across_A": 2.22, "interface_dipole_eV": 0.86}, "standard_errors": {"electron_barrier_eV": 0.2, "hole_barrier_eV": 0.2, "interface_dipole_eV": 0.2}, "definitions": {"electron_barrier_eV": "The substrate's conduction edge less the Fermi level.", "hole_barrier_eV": "The Fermi level less the substrate's valence edge.", "work_of_separation_J_per_m2": "The energy to part the interface into two relaxed slabs, with the film still strained.", "shortest_distance_across_A": "The shortest distance between an atom of the substrate and one of the film.", "interface_dipole_eV": "How far joining raises the film's levels against the substrate's, from where a common vacuum level puts them.", "standard_errors": "Rough allowances for tied endings, a field in a slab, charge in r²SCAN's bands or a semimetal's gap on the k-mesh. They aren't statistical, and leave out the method's own error."}, "search": ["the learned potential PET-MAD, with D3's dispersion, relaxed 32 placings, and has a work of separation of 0.67 J/m² for this one", "Ge₄As₂Te₇ ends, before relaxing and in one cell of its face, in Te, As at 1.5 Å", "MoC ends, before relaxing and in one cell of its face, in C, Mo at 0.8 Å, C at 2.5 Å"], "other_endings": [], "bonding": "shortest distance across 2.22 Å (C–Te, the film's atom first); contacts within 1.17 times their covalent radii and 0.7 Å of both atoms' shortest: C–Te 8.1 per nm² at 2.22–2.44 Å, Mo–Te 4.0 per nm² at 2.94–3.00 Å", "structure": {"cell_A": [[4.142, 0.0, 0.0], [-2.071, 17.937, 0.0], [0.0, 0.0, 48.0]], "symbols": "Te As Te Ge Te Ge Te Ge Te Ge Te As Te Te As Te Ge Te Ge Te Ge Te Ge Te As Te Te As Te Ge Te Ge Te Ge Te Ge Te As Te Te As Te Ge Te Ge Te Ge Te Ge Te As Te Te As Te Ge Te Ge Te Ge Te Ge Te As Te Mo C Mo C Mo C Mo C Mo C Mo C Mo C Mo C Mo C Mo C Mo C Mo C Mo C Mo C Mo C Mo C Mo C Mo C Mo C Mo C Mo C Mo C Mo C Mo C Mo C Mo C Mo C Mo C Mo C Mo C Mo C Mo C Mo C Mo C Mo C Mo C Mo C Mo C Mo C Mo C Mo C Mo C Mo C Mo C Mo C", "substrate_atoms": 65, "positions_from_the_learned_potential_A": [[0.0, 0.0, 7.32], [0.0, 2.39, 8.85], [2.08, 1.2, 10.69], [0.0, 0.0, 12.35], [0.0, 2.39, 14.15], [2.07, 1.2, 15.86], [0.0, 0.0, 17.62], [0.0, 2.39, 19.38], [2.07, 1.2, 21.1], [2.07, 3.59, 22.89], [0.06, 2.36, 24.61], [2.01, 1.34, 26.33], [2.01, 3.73, 28.18], [2.07, 3.59, 7.32], [2.07, 5.98, 8.85], [0.0, 4.78, 10.69], [2.07, 3.59, 12.35], [2.07, 5.98, 14.15], [0.0, 4.78, 15.86], [2.07, 3.59, 17.62], [2.07, 5.98, 19.38], [-0.0, 4.78, 21.1], [-0.0, 7.17, 22.89], [2.0, 6.0, 24.57], [0.0, 4.96, 26.4], [-0.05, 7.21, 27.98], [0.0, 7.18, 7.32], [0.0, 9.57, 8.85], [2.08, 8.37, 10.69], [0.0, 7.17, 12.35], [0.0, 9.57, 14.15], [2.07, 8.37, 15.86], [0.0, 7.17, 17.62], [0.0, 9.57, 19.38], [2.07, 8.37, 21.1], [2.07, 10.76, 22.89], [-0.0, 9.55, 24.53], [2.12, 8.41, 26.3], [2.22, 10.73, 27.93], [2.07, 10.76, 7.32], [2.07, 13.15, 8.85], [0.0, 11.96, 10.69], [2.07, 10.76, 12.35], [2.07, 13.15, 14.15], [0.0, 11.96, 15.86], [2.07, 10.76, 17.62], [2.07, 13.15, 19.38], [-0.0, 11.96, 21.1], [-0.0, 14.35, 22.89], [2.11, 13.17, 24.56], [-0.04, 11.88, 26.24], [0.01, 14.11, 28.19], [0.0, 14.35, 7.32], [0.0, 16.74, 8.85], [2.08, 15.55, 10.69], [0.0, 14.35, 12.35], [0.0, 16.74, 14.15], [2.07, 15.55, 15.86], [0.0, 14.35, 17.62], [0.0, 16.74, 19.38], [2.07, 15.55, 21.1], [2.07, 17.94, 22.89], [-0.06, 16.72, 24.62], [2.23, 15.49, 26.29], [-1.99, 17.91, 28.18], [1.08, 10.93, 40.68], [1.08, 12.92, 40.0], [0.04, 11.93, 38.26], [0.04, 13.92, 37.42], [1.07, 10.93, 35.75], [1.08, 12.92, 34.91], [0.04, 11.93, 33.24], [0.04, 13.91, 32.42], [-1.01, 12.93, 30.74], [1.03, 12.97, 29.99], [1.08, 14.91, 40.68], [1.08, 16.9, 40.0], [0.04, 15.91, 38.26], [0.04, 17.9, 37.42], [1.07, 14.92, 35.75], [1.08, 16.91, 34.91], [0.04, 15.91, 33.25], [0.04, 17.9, 32.42], [-0.99, 16.92, 30.74], [1.12, 16.95, 29.99], [-0.99, 12.92, 40.68], [-1.0, 14.91, 40.0], [2.11, 13.92, 38.26], [2.11, 15.91, 37.42], [-1.0, 12.92, 35.75], [-1.0, 14.91, 34.91], [2.11, 13.92, 33.24], [2.12, 15.92, 32.42], [1.09, 14.93, 30.76], [-0.95, 14.91, 30.02], [3.15, 0.96, 40.68], [3.15, 2.95, 40.0], [2.11, 1.96, 38.26], [2.11, 3.95, 37.42], [3.15, 0.97, 35.75], [3.15, 2.96, 34.91], [2.11, 1.97, 33.25], [2.11, 3.95, 32.42], [1.06, 2.95, 30.75], [3.1, 2.98, 30.0], [-0.99, 16.91, 40.68], [1.08, 0.96, 40.0], [-2.03, 17.9, 38.26], [0.04, 1.96, 37.42], [-1.0, 16.91, 35.75], [1.08, 0.96, 34.91], [-2.03, 17.91, 33.24], [0.02, 1.96, 32.42], [3.14, 0.97, 30.74], [1.02, 0.93, 30.0], [3.15, 4.95, 40.68], [3.15, 6.94, 40.0], [2.11, 5.95, 38.26], [2.11, 7.94, 37.42], [3.15, 4.95, 35.75], [3.15, 6.94, 34.91], [2.11, 5.95, 33.24], [2.11, 7.94, 32.4], [1.1, 6.95, 30.71], [3.18, 6.94, 29.97], [1.08, 2.96, 40.68], [1.08, 4.95, 40.0], [0.04, 3.95, 38.26], [0.04, 5.94, 37.42], [1.07, 2.96, 35.75], [1.08, 4.95, 34.91], [0.04, 3.95, 33.25], [0.05, 5.94, 32.41], [3.17, 4.94, 30.76], [1.13, 4.91, 30.01], [-0.99, 8.93, 40.68], [-1.0, 10.92, 40.0], [2.11, 9.93, 38.26], [2.11, 11.92, 37.42], [-1.0, 8.94, 35.75], [-1.0, 10.93, 34.91], [2.11, 9.94, 33.23], [2.1, 11.93, 32.4], [1.05, 10.92, 30.71], [-1.03, 10.92, 29.97], [1.08, 6.94, 40.68], [1.08, 8.93, 40.0], [0.04, 7.94, 38.26], [0.04, 9.93, 37.42], [1.07, 6.94, 35.75], [1.08, 8.93, 34.91], [0.04, 7.94, 33.23], [0.04, 9.93, 32.4], [-1.0, 8.93, 30.75], [1.07, 8.94, 30.06]], "relaxed_positions_A": [[0.0, 0.0, 7.32], [0.0, 2.39, 8.85], [2.08, 1.2, 10.69], [0.0, 0.0, 12.35], [0.0, 2.39, 14.15], [2.07, 1.2, 15.86], [0.0, 0.0, 17.62], [0.0, 2.39, 19.38], [2.07, 1.2, 21.1], [2.07, 3.59, 22.89], [0.1, 2.37, 24.56], [1.97, 1.33, 26.49], [2.11, 3.57, 28.14], [2.07, 3.59, 7.32], [2.07, 5.98, 8.85], [0.0, 4.78, 10.69], [2.07, 3.59, 12.35], [2.07, 5.98, 14.15], [0.0, 4.78, 15.86], [2.07, 3.59, 17.62], [2.07, 5.98, 19.38], [0.0, 4.78, 21.1], [0.0, 7.17, 22.89], [2.0, 5.99, 24.57], [0.09, 4.85, 26.45], [-0.06, 7.1, 28.04], [0.0, 7.18, 7.32], [0.0, 9.57, 8.85], [2.08, 8.37, 10.69], [0.0, 7.17, 12.35], [0.0, 9.57, 14.15], [2.07, 8.37, 15.86], [0.0, 7.17, 17.62], [0.0, 9.57, 19.38], [2.07, 8.37, 21.1], [2.07, 10.76, 22.89], [-0.0, 9.57, 24.55], [2.18, 8.33, 26.36], [2.21, 10.67, 28.05], [2.07, 10.76, 7.32], [2.07, 13.15, 8.85], [0.0, 11.96, 10.69], [2.07, 10.76, 12.35], [2.07, 13.15, 14.15], [0.0, 11.96, 15.86], [2.07, 10.76, 17.62], [2.07, 13.15, 19.38], [0.0, 11.96, 21.1], [0.0, 14.35, 22.89], [2.12, 13.12, 24.54], [-0.16, 11.92, 26.37], [-0.13, 14.33, 28.11], [0.0, 14.35, 7.32], [0.0, 16.74, 8.85], [2.08, 15.55, 10.69], [0.0, 14.35, 12.35], [0.0, 16.74, 14.15], [2.07, 15.55, 15.86], [0.0, 14.35, 17.62], [0.0, 16.74, 19.38], [2.07, 15.55, 21.1], [2.07, 17.94, 22.89], [-0.09, 16.71, 24.57], [2.28, 15.65, 26.41], [-1.96, 17.97, 28.2], [1.08, 10.93, 40.77], [1.08, 12.92, 40.08], [0.04, 11.93, 38.35], [0.04, 13.92, 37.51], [1.07, 10.93, 35.83], [1.08, 12.92, 34.99], [0.04, 11.93, 33.32], [0.04, 13.92, 32.5], [-1.01, 12.91, 30.82], [1.07, 12.94, 30.19], [1.08, 14.91, 40.77], [1.08, 16.9, 40.08], [0.04, 15.91, 38.35], [0.04, 17.9, 37.51], [1.07, 14.92, 35.83], [1.08, 16.91, 34.99], [0.04, 15.91, 33.32], [0.04, 17.91, 32.49], [-0.98, 16.9, 30.81], [1.11, 16.93, 30.13], [-0.99, 12.92, 40.77], [-1.0, 14.91, 40.08], [2.11, 13.92, 38.35], [2.11, 15.91, 37.51], [-1.0, 12.92, 35.83], [-1.0, 14.91, 34.99], [2.11, 13.92, 33.32], [2.12, 15.91, 32.48], [1.1, 14.91, 30.81], [-0.97, 14.9, 30.09], [3.15, 0.96, 40.77], [3.15, 2.95, 40.08], [2.11, 1.96, 38.35], [2.11, 3.95, 37.51], [3.14, 0.97, 35.83], [3.15, 2.96, 34.99], [2.11, 1.96, 33.32], [2.11, 3.95, 32.5], [1.05, 2.96, 30.81], [3.12, 2.97, 30.11], [-0.99, 16.91, 40.77], [1.08, 0.96, 40.08], [-2.03, 17.91, 38.35], [0.04, 1.96, 37.51], [-1.0, 16.91, 35.83], [1.08, 0.96, 34.99], [-2.03, 17.91, 33.32], [0.03, 1.96, 32.49], [3.12, 0.97, 30.82], [1.02, 0.94, 30.12], [3.15, 4.95, 40.77], [3.15, 6.94, 40.08], [2.11, 5.95, 38.35], [2.11, 7.94, 37.51], [3.14, 4.95, 35.83], [3.15, 6.94, 34.99], [2.11, 5.95, 33.32], [2.12, 7.94, 32.5], [1.1, 6.94, 30.81], [3.16, 6.94, 30.09], [1.08, 2.96, 40.77], [1.08, 4.95, 40.08], [0.04, 3.96, 38.35], [0.04, 5.95, 37.51], [1.07, 2.96, 35.83], [1.08, 4.95, 34.99], [0.04, 3.95, 33.33], [0.04, 5.95, 32.5], [3.16, 4.95, 30.84], [1.09, 4.95, 30.2], [-0.99, 8.94, 40.77], [-1.0, 10.93, 40.08], [2.11, 9.93, 38.35], [2.11, 11.92, 37.51], [-1.0, 8.94, 35.83], [-1.0, 10.93, 34.99], [2.11, 9.93, 33.32], [2.11, 11.93, 32.49], [1.04, 10.92, 30.81], [-1.02, 10.91, 30.08], [1.08, 6.94, 40.77], [1.08, 8.93, 40.08], [0.04, 7.94, 38.35], [0.04, 9.93, 37.51], [1.07, 6.95, 35.83], [1.08, 8.93, 34.99], [0.04, 7.94, 33.32], [0.03, 9.94, 32.5], [-1.0, 8.93, 30.83], [1.08, 8.94, 30.2]], "largest_force_eV_per_A": 0.046}, "notes_on_the_results": {"warnings": ["Spin–orbit coupling may close or invert Ge₄As₂Te₇'s gap, so its edges may be out by a few tenths of an eV.", "The Fermi level has reached r²SCAN's own valence band, whose carriers hold it back, so the barriers are less sure. The edges are read just behind the relaxed atoms.", "A negative barrier's size isn't reliable, since the edges were corrected after the charge had settled, and the k-mesh misses the band's extremum. It means that there is little or no barrier, and that the other is about the gap.", "The comparison with measurements had no search of the whole zone, and took every spin–orbit shift from r²SCAN, so it doesn't test how the edges of Ge₄As₂Te₇ are found here."]}, "run_times": ["structure search with the learned potential PET-MAD and D3 (155 atoms): 163 s on 16 vCPUs (Intel Xeon).", "r²SCAN+rVV10 potentials and edges of a bulk crystal in our DFT code (13 atoms): 8 s on 16 vCPUs (AMD EPYC).", "HSE06 band edges of a bulk crystal in our DFT code (13 atoms): 43 s on 16 vCPUs (AMD EPYC).", "r²SCAN+rVV10 relaxation of a slab in our DFT code, 3 runs (65 to 155 atoms): 60 to 887 s each on 16 vCPUs (AMD EPYC).", "r²SCAN+rVV10 single point of a slab in our DFT code, 3 runs (65 to 155 atoms): 66 to 410 s each on 16 vCPUs (AMD EPYC, Intel Xeon).", "HSE06 band edges of Ge₄As₂Te₇, at listed points and over the zone, in our DFT code (13 atoms): 103 s on 16 vCPUs (AMD EPYC).", "HSE06 band edges of Ge₄As₂Te₇ over the zone, without and with spin–orbit coupling, each started from r²SCAN, in our DFT code (13 atoms): 436 s on 16 vCPUs (Intel Xeon)."]}